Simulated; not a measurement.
{"material": "P-62m Pd₂Ge(10-10) on P2₁/m HfS₃(001)", "family": "metals on semiconductors and insulators", "design": {"substrate": "HfS3", "film": "Pd2Ge", "fit": 1}, "method": "One abrupt interface between two stoichiometric slabs in vacuum, at 0 K, with the film strained to the substrate. Indices are on the axes of each space group's standard setting. Each crystal was relaxed beforehand in r²SCAN+rVV10 in VASP. The learned potential PET-MAD ranked its faces and endings, and with D3 chose the arrangement, and but for magnetic metals and some other magnets set the film's thinning and inner displacements and each slab's far face, which DFT holds as they are. r²SCAN+rVV10 in our DFT code (PAW, 480 eV, dipole correction) relaxed up to 6 Å on each side of the interface, and the same atoms of each slab alone, for up to three pairs of endings. The values are those of the pair with the highest work of separation less the cost of its two cuts, which is the potential's less what the bare slabs gain in DFT. Band edges are those of the unstrained bulk crystals in HSE06, plus any spin–orbit shift from r²SCAN in VASP, lined up by the atoms' potentials in each slab's middle, and followed to the interface along any field there.", "check_against_measurements": {"summary": "The barriers were compared with published measurements on 249 pairs, whatever face was measured and with a pair's two barriers related by its measured gap, and were 0.45 eV off for electrons and 0.53 for holes (root mean square), with the largest misses on wide gaps. Their differences between two substrates under one metal beat predicting none, though for electrons only narrowly without the gaps of over 5 eV, but those between two metals on one substrate didn't: they were 0.44 eV off against 0.38, though 70% of those measured at 0.2 eV or more had the right sign. The works were compared with those of 62 pairs, mostly from liquid drops on ceramics or glass and then raised by 28% (the median by which the solid metals' calculated surface energies exceed their liquids' measured surface tensions), and were 0.76 J/m² too high on average, most of all on nitrides, SiC and diamond, and their differences were worse than predicting none (1.04 against 0.54 J/m²). The dipole is unchecked. Where two metals' barriers were calculated to differ by 0.65 eV or more, the measured difference was typically a third of that, so a ranking of metals is the calculation's, and may not hold in real contacts. The 25 electron barriers that were calculated at 0.6 eV or less, with 1.5 eV or more for holes, were 0.5 eV too low on average. About a fifth of the library was added after this comparison: most of its magnets, ordered alloys and semimetals, every crystal of over 24 atoms, and those with Pr, Nd or a noble gas. Eleven electron barriers with those metals, seven of them Cr's, were then 0.77 eV off, or 0.43 without Cr on BN, which was 2.2 eV too low. Three more were stopped unfinished.", "properties": {"electron barrier": {"bar": "missed, with an error in a change of substrate of 0.63 eV, against a bar of 0.40 and 1.31 for predicting no change", "least_change_taken_as_resolved": "0.65 eV"}, "hole barrier": {"bar": "missed, with an error in a change of substrate of 0.80 eV, against a bar of 0.40 and 1.71 for predicting no change", "least_change_taken_as_resolved": "0.8 eV"}}, "failed": {"a barrier's change between two metals on one substrate": "an error of 0.44 eV, against a bar of 0.40 and 0.38 for predicting no change", "work of separation": "an error in a change of 1.04 J/m², against a bar of 0.45 and 0.54 for predicting no change"}}, "known_limit": "Against measurements of liquid metals on crystals with a gap, this method's works of separation did worse than predicting no change. They are those of ideal, clean faces, and can be many times the measured ones, above all on diamond, SiC and nitrides.", "warnings": ["Nothing tests how far the two crystals would react in time, or whether this interface could be grown. Other faces, endings or oxygen contents can give very different values."], "caution": "Some of these results are doubtful; see the notes after them.", "substrate": {"formula": "HfS3", "space_group": "P2_1/m", "lattice_lengths_A": [5.096, 3.591, 8.996], "face": "(001)", "cells_in_the_ending": 1, "outer_planes_before_relaxing": "S₂, Hf at 1.6 Å, S at 2.5 Å", "on_the_relaxed_bare_face": "each element's outermost atom lies at a depth of 0.0 Å for S and 1.6 Å for Hf", "hse06_gap_eV": 1.94, "r2scan_rvv10_gap_without_spin_orbit_coupling_eV": 1.41, "spin_orbit_coupling_included": true, "bare_ionisation_energy_eV": 6.54, "bare_electron_affinity_eV": 4.6}, "film": {"formula": "Pd2Ge", "space_group": "P-62m", "lattice_lengths_A": [6.668, 6.668, 3.485], "face": "(10-10)", "cells_in_the_ending": 1, "outer_planes_before_relaxing": "Pd, Ge at 0.3 Å, Pd at 0.7 Å, Pd₂Ge at 2.3 Å", "on_the_relaxed_bare_face": "each element's outermost atom lies at a depth of 0.0 Å for Pd and 0.2 Å for Ge", "note": "The lattice lengths are the unstrained crystal's, and the bare levels the strained film's.", "bare_work_function_eV": 4.68}, "fit": "3 cells of Pd₂Ge(10-10) on 4 of HfS₃(001), with [0001] along [010], in 73.2 Å² and 150 atoms; the film is strained by +3.0% and +1.9% in the plane and −3.1% along its normal", "values": {"electron_barrier_eV": 0.73, "hole_barrier_eV": 1.2, "work_of_separation_J_per_m2": 0.87, "shortest_distance_across_A": 2.39, "interface_dipole_eV": -0.66}, "standard_errors": {}, "definitions": {"electron_barrier_eV": "The substrate's conduction edge less the Fermi level.", "hole_barrier_eV": "The Fermi level less the substrate's valence edge.", "work_of_separation_J_per_m2": "The energy to part the interface into two relaxed slabs, with the film still strained.", "shortest_distance_across_A": "The shortest distance between an atom of the substrate and one of the film.", "interface_dipole_eV": "How far joining raises the film's levels against the substrate's, from where a common vacuum level puts them."}, "search": ["the learned potential PET-MAD, with D3's dispersion, relaxed 30 placings of 3 pairs of endings, and has a work of separation of 1.01 J/m² for this one", "HfS₃ ends, before relaxing and in one cell of its face, in S₂, Hf at 1.6 Å, S at 2.5 Å", "Pd₂Ge ends, before relaxing and in one cell of its face, in Pd, Ge at 0.3 Å, Pd at 0.7 Å, Pd₂Ge at 2.3 Å"], "other_endings": ["in the same DFT with Pd₂Ge ending in Pd, Ge at 0.4 Å, Pd at 0.7 Å, Pd at 2.0 Å, which ranks 0.03 J/m² behind: electron barrier 0.38 eV, hole barrier 1.56 eV, dipole −0.32 eV and work of separation 0.92 J/m², with a bare work function of 4.66 eV for Pd₂Ge and Pd–S nearest across (its joined cell's furthest atom, of Pd, moved 0.60 Å)", "in the same DFT with Pd₂Ge ending in Pd₂Ge, Pd at 1.5 Å, Ge at 1.9 Å, Pd at 2.3 Å, which ranks 0.19 J/m² behind: electron barrier 0.43 eV, hole barrier 1.51 eV, dipole −0.35 eV and work of separation 0.76 J/m², with a bare work function of 4.67 eV for Pd₂Ge and Ge–S nearest across (its joined cell's furthest atom, of S, moved 0.51 Å; less sure, for the start of a reaction or of mixing)"], "bonding": "shortest distance across 2.39 Å (Pd–S, the film's atom first); contacts within 1.17 times their covalent radii and 0.7 Å of both atoms' shortest: Pd–S 5.5 per nm² at 2.39–2.70 Å", "structure": {"cell_A": [[3.591, 0.0, 0.0], [0.0, 20.383, 0.0], [0.0, 0.0, 50.4]], "symbols": "S S Hf S S Hf S S S S Hf S S Hf S S S S Hf S S Hf S S S S Hf S S Hf S S S S Hf S S Hf S S S S Hf S S Hf S S S S Hf S S Hf S S S S Hf S S Hf S S S S Hf S S Hf S S S S Hf S S Hf S S S S Hf S S Hf S S S S Hf S S Hf S S Pd Ge Pd Pd Pd Ge Pd Ge Pd Pd Ge Pd Pd Pd Ge Pd Ge Pd Pd Ge Pd Pd Pd Ge Pd Ge Pd Pd Ge Pd Pd Pd Ge Pd Ge Pd Pd Ge Pd Pd Pd Ge Pd Ge Pd Pd Ge Pd Pd Pd Ge Pd Ge Pd", "substrate_atoms": 96, "positions_from_the_learned_potential_A": [[0.9, 4.94, 7.49], [0.89, 1.92, 7.5], [2.69, 0.88, 9.05], [2.69, 3.43, 9.95], [0.9, 0.87, 10.9], [0.9, 3.42, 11.79], [2.69, 2.38, 13.34], [2.69, 4.45, 13.35], [0.9, 1.02, 16.4], [0.9, 3.1, 16.41], [2.69, 2.05, 17.96], [2.69, 4.6, 18.86], [0.9, 2.05, 19.81], [0.9, 4.6, 20.71], [2.69, 3.56, 22.26], [2.69, 0.54, 22.27], [0.9, 2.2, 25.31], [0.9, 4.28, 25.33], [2.69, 3.23, 26.88], [2.7, 0.68, 27.78], [0.9, 3.23, 28.71], [0.9, 0.66, 29.6], [2.7, 4.7, 31.0], [2.69, 1.76, 31.14], [0.9, 10.03, 7.49], [0.89, 7.01, 7.5], [2.69, 5.97, 9.05], [2.69, 8.52, 9.95], [0.9, 5.97, 10.9], [0.9, 8.52, 11.79], [2.69, 7.48, 13.34], [2.69, 9.55, 13.35], [0.9, 6.12, 16.4], [0.9, 8.19, 16.41], [2.69, 7.15, 17.96], [2.69, 9.7, 18.86], [0.9, 7.15, 19.81], [0.9, 9.7, 20.71], [2.69, 8.65, 22.26], [2.69, 5.63, 22.27], [0.9, 7.3, 25.31], [0.9, 9.37, 25.33], [2.69, 8.33, 26.88], [2.7, 5.78, 27.74], [0.9, 8.32, 28.72], [0.9, 5.82, 29.56], [2.69, 9.65, 31.04], [2.7, 6.79, 31.26], [0.9, 15.13, 7.49], [0.89, 12.11, 7.5], [2.69, 11.07, 9.05], [2.69, 13.62, 9.95], [0.9, 11.07, 10.9], [0.9, 13.61, 11.79], [2.69, 12.57, 13.34], [2.69, 14.64, 13.35], [0.9, 11.22, 16.4], [0.9, 13.29, 16.41], [2.69, 12.25, 17.96], [2.69, 14.79, 18.86], [0.9, 12.24, 19.81], [0.9, 14.79, 20.71], [2.69, 13.75, 22.26], [2.69, 10.73, 22.27], [0.9, 12.39, 25.31], [0.9, 14.47, 25.33], [2.69, 13.42, 26.88], [2.69, 10.88, 27.83], [0.9, 13.42, 28.7], [0.9, 10.96, 29.72], [2.7, 14.47, 31.15], [2.69, 12.29, 31.12], [0.9, 20.22, 7.49], [0.89, 17.2, 7.5], [2.69, 16.16, 9.05], [2.69, 18.71, 9.95], [0.9, 16.16, 10.9], [0.9, 18.71, 11.79], [2.69, 17.67, 13.34], [2.69, 19.74, 13.35], [0.9, 16.31, 16.4], [0.9, 18.38, 16.41], [2.69, 17.34, 17.96], [2.69, 19.89, 18.86], [0.9, 17.34, 19.81], [0.9, 19.89, 20.71], [2.69, 18.85, 22.26], [2.69, 15.82, 22.27], [0.9, 17.49, 25.31], [0.9, 19.56, 25.33], [2.69, 18.52, 26.88], [2.7, 15.96, 27.85], [0.9, 18.52, 28.72], [0.9, 15.87, 29.74], [2.7, 20.01, 31.21], [2.69, 17.2, 31.06], [2.68, 19.47, 42.91], [0.88, 14.38, 42.74], [0.88, 16.86, 42.48], [2.68, 15.08, 40.97], [0.88, 19.49, 40.82], [2.68, 17.73, 41.03], [0.88, 16.82, 39.5], [0.88, 0.79, 39.09], [2.68, 18.95, 38.67], [2.68, 15.59, 37.64], [0.88, 17.75, 37.26], [0.88, 20.21, 36.83], [2.68, 18.47, 35.42], [0.88, 16.1, 35.45], [2.68, 0.72, 35.32], [0.88, 20.25, 33.79], [0.88, 17.78, 33.67], [2.68, 16.05, 33.22], [2.68, 12.68, 42.91], [0.88, 7.58, 42.74], [0.88, 10.06, 42.48], [2.68, 8.29, 40.97], [0.88, 12.69, 40.82], [2.68, 10.93, 41.03], [0.88, 10.03, 39.5], [0.88, 14.38, 39.09], [2.68, 12.15, 38.67], [2.68, 8.75, 37.68], [0.88, 10.99, 37.27], [0.88, 13.47, 36.82], [2.68, 11.72, 35.45], [0.88, 9.29, 35.53], [2.68, 14.37, 35.28], [0.88, 13.5, 33.81], [0.88, 11.03, 33.73], [2.68, 9.36, 33.39], [2.68, 5.88, 42.91], [0.88, 0.79, 42.74], [0.88, 3.27, 42.48], [2.68, 1.49, 40.97], [0.88, 5.9, 40.82], [2.68, 4.14, 41.03], [0.88, 3.24, 39.5], [0.88, 7.58, 39.09], [2.68, 5.36, 38.67], [2.68, 1.95, 37.68], [0.88, 4.19, 37.27], [0.88, 6.64, 36.81], [2.68, 4.91, 35.37], [0.88, 2.49, 35.54], [2.68, 7.55, 35.29], [0.88, 6.74, 33.76], [0.88, 4.21, 33.68], [2.68, 2.44, 33.43]], "relaxed_positions_A": [[0.9, 4.94, 7.49], [0.89, 1.92, 7.5], [2.69, 0.88, 9.05], [2.69, 3.43, 9.95], [0.9, 0.87, 10.9], [0.9, 3.42, 11.79], [2.69, 2.38, 13.34], [2.69, 4.45, 13.35], [0.9, 1.02, 16.4], [0.9, 3.1, 16.41], [2.69, 2.05, 17.96], [2.69, 4.6, 18.86], [0.9, 2.05, 19.81], [0.9, 4.6, 20.71], [2.69, 3.56, 22.26], [2.69, 0.54, 22.27], [0.9, 2.2, 25.31], [0.9, 4.28, 25.33], [2.69, 3.23, 26.88], [2.69, 0.68, 27.79], [0.9, 3.22, 28.71], [0.9, 0.64, 29.63], [2.7, 4.71, 31.02], [2.69, 1.74, 31.16], [0.9, 10.03, 7.49], [0.89, 7.01, 7.5], [2.69, 5.97, 9.05], [2.69, 8.52, 9.95], [0.9, 5.97, 10.9], [0.9, 8.52, 11.79], [2.69, 7.48, 13.34], [2.69, 9.55, 13.35], [0.9, 6.12, 16.4], [0.9, 8.19, 16.41], [2.69, 7.15, 17.96], [2.69, 9.7, 18.86], [0.9, 7.15, 19.81], [0.9, 9.7, 20.71], [2.69, 8.65, 22.26], [2.69, 5.63, 22.27], [0.9, 7.3, 25.31], [0.9, 9.37, 25.33], [2.69, 8.33, 26.88], [2.7, 5.78, 27.74], [0.9, 8.33, 28.71], [0.9, 5.83, 29.58], [2.69, 9.61, 31.08], [2.7, 6.84, 31.22], [0.9, 15.13, 7.49], [0.89, 12.11, 7.5], [2.69, 11.07, 9.05], [2.69, 13.62, 9.95], [0.9, 11.07, 10.9], [0.9, 13.61, 11.79], [2.69, 12.57, 13.34], [2.69, 14.64, 13.35], [0.9, 11.22, 16.4], [0.9, 13.29, 16.41], [2.69, 12.25, 17.96], [2.69, 14.79, 18.86], [0.9, 12.24, 19.81], [0.9, 14.79, 20.71], [2.69, 13.75, 22.26], [2.69, 10.73, 22.27], [0.9, 12.39, 25.31], [0.9, 14.47, 25.33], [2.69, 13.42, 26.88], [2.69, 10.88, 27.83], [0.9, 13.42, 28.71], [0.9, 10.93, 29.73], [2.7, 14.46, 31.17], [2.69, 12.27, 31.13], [0.9, 20.22, 7.49], [0.89, 17.2, 7.5], [2.69, 16.16, 9.05], [2.69, 18.71, 9.95], [0.9, 16.16, 10.9], [0.9, 18.71, 11.79], [2.69, 17.67, 13.34], [2.69, 19.74, 13.35], [0.9, 16.31, 16.4], [0.9, 18.38, 16.41], [2.69, 17.34, 17.96], [2.69, 19.89, 18.86], [0.9, 17.34, 19.81], [0.9, 19.89, 20.71], [2.69, 18.85, 22.26], [2.69, 15.82, 22.27], [0.9, 17.49, 25.31], [0.9, 19.56, 25.33], [2.69, 18.52, 26.88], [2.69, 15.96, 27.85], [0.9, 18.51, 28.72], [0.9, 15.88, 29.75], [2.69, 19.94, 31.2], [2.69, 17.22, 31.07], [2.67, 19.5, 42.99], [0.88, 14.41, 42.82], [0.88, 16.89, 42.56], [2.68, 15.11, 41.05], [0.88, 19.52, 40.9], [2.68, 17.76, 41.11], [0.88, 16.85, 39.58], [0.88, 0.82, 39.17], [2.68, 18.98, 38.75], [2.68, 15.6, 37.72], [0.88, 17.77, 37.32], [0.88, 20.24, 36.92], [2.68, 18.49, 35.51], [0.88, 16.1, 35.52], [2.68, 0.77, 35.4], [0.88, 20.26, 33.93], [0.88, 17.81, 33.76], [2.68, 16.15, 33.27], [2.67, 12.71, 42.99], [0.88, 7.61, 42.82], [0.88, 10.09, 42.56], [2.68, 8.32, 41.05], [0.88, 12.72, 40.9], [2.68, 10.96, 41.11], [0.88, 10.06, 39.58], [0.88, 14.41, 39.17], [2.68, 12.18, 38.75], [2.68, 8.77, 37.76], [0.88, 11.02, 37.34], [0.88, 13.48, 36.9], [2.68, 11.72, 35.5], [0.88, 9.31, 35.6], [2.68, 14.38, 35.35], [0.88, 13.5, 33.89], [0.88, 11.05, 33.78], [2.68, 9.4, 33.46], [2.67, 5.91, 42.99], [0.88, 0.82, 42.82], [0.88, 3.3, 42.56], [2.68, 1.52, 41.05], [0.88, 5.93, 40.9], [2.68, 4.17, 41.11], [0.88, 3.26, 39.58], [0.88, 7.61, 39.17], [2.68, 5.39, 38.75], [2.68, 1.99, 37.75], [0.88, 4.21, 37.33], [0.88, 6.65, 36.9], [2.68, 4.9, 35.41], [0.88, 2.52, 35.6], [2.68, 7.58, 35.37], [0.88, 6.73, 33.89], [0.88, 4.23, 33.72], [2.68, 2.5, 33.48]], "largest_force_eV_per_A": 0.021}, "notes_on_the_results": {"warnings": ["The crystals have begun to react or mix, and the values include that. These atoms have lost at least half of their shortest bonds to their own crystal, and are bonded to the other: 1 S of HfS₃ (from S to Pd)."]}, "run_times": ["structure search with the learned potential PET-MAD and D3 (150 atoms): 302 s on 16 vCPUs (AMD EPYC).", "r²SCAN+rVV10 potentials and edges of a bulk crystal in our DFT code (8 atoms): 7 s on 16 vCPUs (Intel Xeon).", "HSE06 band edges of a bulk crystal in our DFT code (8 atoms): 13 s on 16 vCPUs (Intel Xeon).", "r²SCAN+rVV10 relaxation of a slab in our DFT code, 7 runs (54 to 150 atoms): 49 to 2,908 s each on 16 vCPUs (AMD EPYC, Intel Xeon).", "r²SCAN+rVV10 single point of a slab in our DFT code, 3 runs (150 atoms): 361 to 589 s each on 60 vCPUs (AMD EPYC, Intel Xeon).", "r²SCAN+rVV10 single point of a slab in our DFT code, 4 runs (54 to 96 atoms): 59 to 137 s each on 16 vCPUs (AMD EPYC, Intel Xeon)."]}